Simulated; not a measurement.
{"series": "W clusters on bare wurtzite ZnO(10-10)", "what_changes": "the number of atoms", "about": "These values are gathered from the members' own records, and the series may have further members that aren't given here. A pair of members is compared in the methods that have both. The methods disagree on it if two put it in opposite orders, each by more than any stated margin, and it's otherwise too close to tell if one is within that margin. Signs are counted likewise. A percentage is null where the mean size is within the margin. Agreement between methods doesn't show that they're right.", "quantities": [{"quantity": "binding of the last atom, against a lone adatom, in eV", "methods_and_checks": ["Slab DFT in our DFT code, on the lowest flat and heaped clusters that a search with learned potentials and DFT found. Each semilocal method relaxed those, and any hybrid's or VASP's values are single points. A positive binding is a gain. One that breaks or much stretches a bond of the slab counts as reacted, and is used only where no other was found, or where most clusters react. A cluster is heaped if an atom sits on top of others, or stands over 1.2 Å above one and clearly further from the slab, so an upright one counts. Any other is called flat, and can be tilted, puckered or even three-dimensional. Either may be a saddle. This method missed our own marks against measurements. In r²SCAN+rVV10, dimers' binding on metals had a median error of 47% (0.09 eV; always guessing the measured median gives 34%), too strong in 6 of 14, with the right sign in 10 of 11 changes over 0.1 eV. Lone atoms' binding, nearly all on metals, had a median error of 26% (0.53 eV; always guessing the measured median gives 15%), too strong in 21 of 26, with the right sign in 48 of 62 changes over 0.1 eV. Whether the flat cluster of six is the lower gave the observed wetting in 50 of 59 pairs, and wrongly said 'wets' in 9 and 'does not wet' in 0, while guessing that metals alone are wetted gets 50. No nitride, silica or passivated face was among these. The search can miss a form's lowest cluster, and the slab, its mesh or a sheet's cell can be too small. A search of twice the effort from another seed, on 25 random pairs whose surface mostly stays intact, ended over 0.1 eV lower for 8 of 129 structures and as much higher for 1 (by at most 1.2 eV, or 11% of that one's binding against free atoms). It found 6 forms that the first hadn't, and missed 3. With a denser mesh (and a metal one layer thicker) or a wider sheet, the binding per atom of 12 clusters of four against free atoms moved by at most 0.09 eV (2%). Heaped less flat moved by at most 0.11 eV (10% of its mean size), but for one case whose new search missed the lowest heap, by 2.0 eV."], "members": [{"member": "2 atoms", "note": "A reacted structure lies 2.3 eV lower in r²SCAN+rVV10. Its own record lists doubts.", "r²SCAN+rVV10": 3.33, "PBEsol": 4.49, "rev-vdW-DF2": 4.14, "HSE06+D3(BJ)": 2.95}, {"member": "3 atoms", "note": "A reacted structure lies 3.3 eV lower in r²SCAN+rVV10. Its own record lists doubts.", "r²SCAN+rVV10": 3.01, "PBEsol": 3.98, "rev-vdW-DF2": 3.43}, {"member": "4 atoms", "note": "A reacted structure lies 1.9 eV lower in r²SCAN+rVV10. Its own record lists doubts.", "r²SCAN+rVV10": 3.42, "PBEsol": 4.46, "rev-vdW-DF2": 4.01}, {"member": "5 atoms", "note": "Its flat form's atoms differ in height by 1.3 Å, so that form isn't a level layer. A reacted structure lies 1.8 eV lower in r²SCAN+rVV10. Its own record lists doubts.", "r²SCAN+rVV10": 3.68, "PBEsol": 4.54, "rev-vdW-DF2": 4.12}, {"member": "6 atoms", "note": "Its flat form's atoms differ in height by 1.2 Å, so that form isn't a level layer. A reacted structure lies 2.4 eV lower in r²SCAN+rVV10. Its own record lists doubts.", "r²SCAN+rVV10": 3.85, "PBEsol": 4.62, "rev-vdW-DF2": 4.25}], "agreement": {"margin": 0.05, "all methods": {"on_each_member's_sign": {"agree": 5, "disagree": 0}, "on_each_pair's_order": {"agree": 8, "disagree": 1, "too_close_to_tell": 1}}, "PBEsol against r²SCAN+rVV10": {"on_each_member's_sign": {"agree": 5, "disagree": 0}, "on_each_pair's_order": {"agree": 8, "disagree": 0, "too_close_to_tell": 2}, "mean_difference": 0.96, "mean_absolute_difference_as_percent_of_the_mean_size": 27.8, "mean_absolute_difference_in_changes_between_members_as_percent_of_their_mean_size": 47.3}, "rev-vdW-DF2 against r²SCAN+rVV10": {"on_each_member's_sign": {"agree": 5, "disagree": 0}, "on_each_pair's_order": {"agree": 8, "disagree": 1, "too_close_to_tell": 1}, "mean_difference": 0.532, "mean_absolute_difference_as_percent_of_the_mean_size": 15.4, "mean_absolute_difference_in_changes_between_members_as_percent_of_their_mean_size": 48.8}}}, {"quantity": "energy per atom over the bulk metal, in eV", "methods_and_checks": ["Slab DFT in our DFT code, on the lowest flat and heaped clusters that a search with learned potentials and DFT found. Each semilocal method relaxed those, and any hybrid's or VASP's values are single points. A positive binding is a gain. One that breaks or much stretches a bond of the slab counts as reacted, and is used only where no other was found, or where most clusters react. A cluster is heaped if an atom sits on top of others, or stands over 1.2 Å above one and clearly further from the slab, so an upright one counts. Any other is called flat, and can be tilted, puckered or even three-dimensional. Either may be a saddle. This method missed our own marks against measurements. In r²SCAN+rVV10, dimers' binding on metals had a median error of 47% (0.09 eV; always guessing the measured median gives 34%), too strong in 6 of 14, with the right sign in 10 of 11 changes over 0.1 eV. Lone atoms' binding, nearly all on metals, had a median error of 26% (0.53 eV; always guessing the measured median gives 15%), too strong in 21 of 26, with the right sign in 48 of 62 changes over 0.1 eV. Whether the flat cluster of six is the lower gave the observed wetting in 50 of 59 pairs, and wrongly said 'wets' in 9 and 'does not wet' in 0, while guessing that metals alone are wetted gets 50. No nitride, silica or passivated face was among these. The search can miss a form's lowest cluster, and the slab, its mesh or a sheet's cell can be too small. A search of twice the effort from another seed, on 25 random pairs whose surface mostly stays intact, ended over 0.1 eV lower for 8 of 129 structures and as much higher for 1 (by at most 1.2 eV, or 11% of that one's binding against free atoms). It found 6 forms that the first hadn't, and missed 3. With a denser mesh (and a metal one layer thicker) or a wider sheet, the binding per atom of 12 clusters of four against free atoms moved by at most 0.09 eV (2%). Heaped less flat moved by at most 0.11 eV (10% of its mean size), but for one case whose new search missed the lowest heap, by 2.0 eV."], "members": [{"member": "2 atoms", "note": "A reacted structure lies 2.3 eV lower in r²SCAN+rVV10. Its own record lists doubts.", "r²SCAN+rVV10": 3.95, "PBEsol": 4.03, "rev-vdW-DF2": 3.68}, {"member": "3 atoms", "note": "A reacted structure lies 3.3 eV lower in r²SCAN+rVV10. Its own record lists doubts.", "r²SCAN+rVV10": 3.51, "PBEsol": 3.46, "rev-vdW-DF2": 3.23}, {"member": "4 atoms", "note": "A reacted structure lies 1.9 eV lower in r²SCAN+rVV10. Its own record lists doubts.", "r²SCAN+rVV10": 3.18, "PBEsol": 3.05, "rev-vdW-DF2": 2.86}, {"member": "5 atoms", "note": "Its flat form's atoms differ in height by 1.3 Å, so that form isn't a level layer. A reacted structure lies 1.8 eV lower in r²SCAN+rVV10. Its own record lists doubts.", "r²SCAN+rVV10": 2.93, "PBEsol": 2.78, "rev-vdW-DF2": 2.61}, {"member": "6 atoms", "note": "Its flat form's atoms differ in height by 1.2 Å, so that form isn't a level layer. A reacted structure lies 2.4 eV lower in r²SCAN+rVV10. Its own record lists doubts.", "r²SCAN+rVV10": 2.74, "PBEsol": 2.6, "rev-vdW-DF2": 2.43}], "agreement": {"margin": 0.04, "all methods": {"on_each_member's_sign": {"agree": 5, "disagree": 0}, "on_each_pair's_order": {"agree": 10, "disagree": 0}}, "PBEsol against r²SCAN+rVV10": {"on_each_member's_sign": {"agree": 5, "disagree": 0}, "on_each_pair's_order": {"agree": 10, "disagree": 0}, "mean_difference": -0.078, "mean_absolute_difference_as_percent_of_the_mean_size": 3.4, "mean_absolute_difference_in_changes_between_members_as_percent_of_their_mean_size": 18.3}, "rev-vdW-DF2 against r²SCAN+rVV10": {"on_each_member's_sign": {"agree": 5, "disagree": 0}, "on_each_pair's_order": {"agree": 10, "disagree": 0}, "mean_difference": -0.3, "mean_absolute_difference_as_percent_of_the_mean_size": 9.2, "mean_absolute_difference_in_changes_between_members_as_percent_of_their_mean_size": 4.7}}}, {"quantity": "heaped less flat, for the whole cluster (positive if flat is lower), in eV", "methods_and_checks": ["Slab DFT in our DFT code, on the lowest flat and heaped clusters that a search with learned potentials and DFT found. Each semilocal method relaxed those, and any hybrid's or VASP's values are single points. A positive binding is a gain. One that breaks or much stretches a bond of the slab counts as reacted, and is used only where no other was found, or where most clusters react. A cluster is heaped if an atom sits on top of others, or stands over 1.2 Å above one and clearly further from the slab, so an upright one counts. Any other is called flat, and can be tilted, puckered or even three-dimensional. Either may be a saddle. This method missed our own marks against measurements. In r²SCAN+rVV10, dimers' binding on metals had a median error of 47% (0.09 eV; always guessing the measured median gives 34%), too strong in 6 of 14, with the right sign in 10 of 11 changes over 0.1 eV. Lone atoms' binding, nearly all on metals, had a median error of 26% (0.53 eV; always guessing the measured median gives 15%), too strong in 21 of 26, with the right sign in 48 of 62 changes over 0.1 eV. Whether the flat cluster of six is the lower gave the observed wetting in 50 of 59 pairs, and wrongly said 'wets' in 9 and 'does not wet' in 0, while guessing that metals alone are wetted gets 50. No nitride, silica or passivated face was among these. The search can miss a form's lowest cluster, and the slab, its mesh or a sheet's cell can be too small. A search of twice the effort from another seed, on 25 random pairs whose surface mostly stays intact, ended over 0.1 eV lower for 8 of 129 structures and as much higher for 1 (by at most 1.2 eV, or 11% of that one's binding against free atoms). It found 6 forms that the first hadn't, and missed 3. With a denser mesh (and a metal one layer thicker) or a wider sheet, the binding per atom of 12 clusters of four against free atoms moved by at most 0.09 eV (2%). Heaped less flat moved by at most 0.11 eV (10% of its mean size), but for one case whose new search missed the lowest heap, by 2.0 eV."], "members": [{"member": "3 atoms", "note": "A reacted structure lies 3.3 eV lower in r²SCAN+rVV10. Its own record lists doubts.", "r²SCAN+rVV10": 0.49, "PBEsol": -0.14, "rev-vdW-DF2": 0.01}, {"member": "4 atoms", "note": "A reacted structure lies 1.9 eV lower in r²SCAN+rVV10. Its own record lists doubts.", "r²SCAN+rVV10": 0.11, "PBEsol": -0.35, "rev-vdW-DF2": -0.26, "HSE06+D3(BJ)": 0.29}, {"member": "5 atoms", "note": "Its flat form's atoms differ in height by 1.3 Å, so that form isn't a level layer. A reacted structure lies 1.8 eV lower in r²SCAN+rVV10. Its own record lists doubts.", "r²SCAN+rVV10": -0.98, "PBEsol": -1.46}, {"member": "6 atoms", "note": "Its flat form's atoms differ in height by 1.2 Å, so that form isn't a level layer. A reacted structure lies 2.4 eV lower in r²SCAN+rVV10. Its own record lists doubts.", "r²SCAN+rVV10": -0.76, "PBEsol": -1.78, "rev-vdW-DF2": -1.45, "HSE06+D3(BJ)": -0.41}], "agreement": {"margin": 0.05, "all methods": {"on_each_member's_sign": {"agree": 2, "disagree": 2}, "on_each_pair's_order": {"agree": 5, "disagree": 1}}, "PBEsol against r²SCAN+rVV10": {"on_each_member's_sign": {"agree": 2, "disagree": 2}, "on_each_pair's_order": {"agree": 5, "disagree": 1}, "mean_difference": -0.647, "mean_absolute_difference_as_percent_of_the_mean_size": 110.7, "mean_absolute_difference_in_changes_between_members_as_percent_of_their_mean_size": 34.7}, "rev-vdW-DF2 against r²SCAN+rVV10": {"on_each_member's_sign": {"agree": 1, "disagree": 1, "too_close_to_tell": 1}, "on_each_pair's_order": {"agree": 3, "disagree": 0}, "mean_difference": -0.513, "mean_absolute_difference_as_percent_of_the_mean_size": 113.2, "mean_absolute_difference_in_changes_between_members_as_percent_of_their_mean_size": 25.6}, "HSE06+D3(BJ) against r²SCAN+rVV10": {"on_each_member's_sign": {"agree": 2, "disagree": 0}, "on_each_pair's_order": {"agree": 1, "disagree": 0}, "mean_difference": 0.265, "mean_absolute_difference_as_percent_of_the_mean_size": 60.9, "mean_absolute_difference_in_changes_between_members_as_percent_of_their_mean_size": 19.5}}}]}